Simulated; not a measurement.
{"title": "Diffusion of Br through RhAl, as an interstitial", "series": ["Br in intermetallic compounds, between the sites", "Light impurities in RhAl, between the sites"], "method": "Plane-wave PAW DFT in VASP 6.6.1, in a neutral periodic cell of the ideal crystal, of fixed size, with no spin–orbit coupling. The supercells have no spin, though PBEsol tested the guest's main structures for a moment. The learned potentials PET-OMat-S 1.0 and PET-MAD-S 1.6 proposed structures and shaped the optimiser's steps, and give none of the values. r²SCAN relaxed them with quicker settings: a coarse 2×2×2 k-mesh, a smearing of 0.2 eV, a cutoff of 400 eV, and softer PAW datasets, some with fewer semicore shells. Those also gave the guest's force constants, by central differences with the host held still. Its final energies are single points at 500 eV, with the recommended or harder datasets, on a 5×5×5 mesh in the coarse mesh's density (Harris's energy), extrapolated from a smearing of 0.1 eV to none. For those each structure was given any symmetry that it had within 0.1 Å, and stretched to those datasets' lattice, which was relaxed at 800 eV. r²SCAN+rVV10, PBEsol and RPBE gave single points at those structures on the coarse mesh, stretched to each one's own lattice (for r²SCAN+rVV10 only to first order, by the pressure), and take r²SCAN's correction for the mesh and its force constants. Each relaxed its own gases and elements.", "search": "Between them the potentials found 4 forms and tried 61 paths. r²SCAN's runs on those that could matter numbered 5 for single points, 2 for relaxations and 1 for searches for saddles. Each new saddle that converged was followed down to its ends. Twenty random cases were searched again, harder and from another seed but with the same potentials. They gave no path that was over 0.02 eV (1%) lower. The guest may push out a host atom that stays near, but the crystal has no other defect. In a real film, grain boundaries are often much faster than the lattice.", "definitions": "A migration barrier is the highest saddle of the lowest path found on which the guest can travel without end in those directions, over its lowest form. Directions are on the conventional cell's three axes. The diffusivity is a lone interstitial's, from harmonic transition-state theory for each hop found, summed over the crystal's network of them. It counts only the guest's own vibrations, and leaves out the host's, tunnelling, recrossing, expansion, melting and changes of phase. The theory fails where a barrier is under a few kT, and an error of 0.1 eV is 0.75 decades at 400 °C. The activation energy and D₀ are those of the tangent to ln D against 1/kT. The permeability is the interstitials' steady flux times a film's thickness, with 1 bar of each named gas on one side and no guest on the other. It assumes a dilute solution, surfaces in equilibrium with the gases, and that no compound of the guest forms, so under a reactive gas it's only a coefficient, to be scaled down to the guest's real activity. A relaxation volume is the defect's swelling of the crystal at a fixed shape: the rise in the cell's pressure times its volume, over the bulk modulus for an even scaling of the perfect crystal. A free crystal's can differ much where the crystal is anisotropic or its atoms shift under pressure, and a small one even in sign. The strain energy is roughly what the even swelling would release, and hasn't been taken off.", "known_errors": "We found no sound measurement for this sort of guest and host, so these values are unchecked. In tests, a still finer mesh moved barriers by up to 0.04 eV (3%) in eight cases, harder datasets at 600 eV by up to 0.01 eV (1%) in six, and a self-consistent density by as much in five. The fine mesh's own correction can be 0.2 eV (about 10%), so the path that the coarse one chose may not be quite the lowest. The cell's size wasn't tested. Relaxation volumes come from the coarse mesh, and were up to 12% off for five interstitials, and probably about 20% for copper's vacancy, though one doubtful test gave 50%. A hop that seemed to lie well under the highest had only one single point, which can miss its top.", "doubts": ["Some of these results are doubtful; see the notes after them."], "host": {"name": "RhAl", "structure": "CsCl type", "space_group": "Pm-3m (221)", "r²SCAN lattice constants, Å": [2.979, 2.979, 2.979], "r²SCAN bulk modulus, under a uniform stretch with no relaxation, GPa": 214, "supercell": "108 sites, about 13 Å or more from their images", "formation energy, eV per atom": {"r²SCAN": -1.17, "r²SCAN+rVV10": -1.16, "PBEsol": -1.09, "RPBE": -1.07}, "r²SCAN mean Bader charges, e": {"Rh": -2.08, "Al": 2.08}}, "traps": "In r²SCAN, the Al vacancy binds this guest by 5.74 eV. In r²SCAN, the Rh vacancy binds this guest by 5.24 eV. With vacancies in equilibrium, r²SCAN has at most about 10^-27 of the guests as interstitials at 400 °C. So a measured diffusivity would be that much lower, unless the guest moves faster with vacancies, which wasn't calculated. Such traps lower the effective diffusivity, but not the steady permeation by interstitials.", "values": {"migration barrier in all three dimensions, eV": {"static": {"r²SCAN": 0.7, "r²SCAN+rVV10": 0.71, "PBEsol": 0.69, "RPBE": 0.63}, "with zero-point energies": {"r²SCAN": 0.69, "r²SCAN+rVV10": 0.7, "PBEsol": 0.68, "RPBE": 0.62}}, "agreement": "r²SCAN, r²SCAN+rVV10, PBEsol and RPBE put the lowest static barrier from 0.63 to 0.71 eV, a spread of 11% of r²SCAN's value.", "diffusivity": {"log₁₀ D, with D in m²/s": {"100 °C": {"r²SCAN": -16.6, "r²SCAN+rVV10": -16.7, "PBEsol": -16.5, "RPBE": -15.6}, "400 °C": {"r²SCAN": -12.4, "r²SCAN+rVV10": -12.5, "PBEsol": -12.3, "RPBE": -11.9}, "800 °C": {"r²SCAN": -10.5, "r²SCAN+rVV10": -10.5, "PBEsol": -10.4, "RPBE": -10.1}}, "activation energy at 400 °C, eV": {"r²SCAN": 0.7, "r²SCAN+rVV10": 0.71, "PBEsol": 0.69, "RPBE": 0.63}, "log₁₀ D₀ at 400 °C, with D₀ in m²/s": {"r²SCAN": -7.2, "r²SCAN+rVV10": -7.2, "PBEsol": -7.2, "RPBE": -7.2}}, "log₁₀ of the permeability, in atoms m⁻¹ s⁻¹": {"under Br₂": {"100 °C": {"r²SCAN": -120.5, "r²SCAN+rVV10": -120.1, "PBEsol": -110.5, "RPBE": -110.7}, "400 °C": {"r²SCAN": -59.0, "r²SCAN+rVV10": -58.8, "PBEsol": -53.5, "RPBE": -53.6}, "800 °C": {"r²SCAN": -30.5, "r²SCAN+rVV10": -30.3, "PBEsol": -27.0, "RPBE": -27.1}}, "under HBr and H₂": {"100 °C": {"r²SCAN": -128.2, "r²SCAN+rVV10": -127.7, "PBEsol": -118.0, "RPBE": -117.5}, "400 °C": {"r²SCAN": -63.5, "r²SCAN+rVV10": -63.2, "PBEsol": -57.9, "RPBE": -57.6}, "800 °C": {"r²SCAN": -33.4, "r²SCAN+rVV10": -33.3, "PBEsol": -29.9, "RPBE": -29.7}}}}, "the lowest form, in r²SCAN": {"form": "The guest lies 1.55 Å from the nearest site, which is one of Al.", "guest's nearest atoms' distances, Å": {"Al": [2.19, 2.19], "Rh": [2.28, 2.44, 2.44, 2.66]}, "guest's Bader charge, e": -0.82, "guest's Bader volume, Å³": 16.4, "quanta of the guest's vibrations, meV": [22, 32, 38], "relaxation volume, Å³": 33.9, "strain energy of the fixed cell, eV": 0.54, "atoms around the guest (x y z from it, Å)": "Al 0.40 0.40 -2.11; Al 0.40 0.40 2.11; Rh -1.61 -1.61 0.00; Rh -1.28 2.08 0.00; Rh 2.08 -1.28 0.00; Rh 1.88 1.88 0.00; Al -2.71 0.28 1.46; Al 0.28 -2.71 1.46; Al -2.71 0.28 -1.46; Al 0.28 -2.71 -1.46; Rh -1.23 -1.23 3.00; Rh -1.23 -1.23 -3.00"}, "the highest saddle for travel in all three dimensions, in r²SCAN": {"on a hop in which": "the guest moves 1.52 Å", "form": "The guest lies 1.54 Å from the nearest site, which is one of Al.", "guest's nearest atoms' distances, Å": {"Al": [2.17, 2.42, 2.42, 2.77], "Rh": [2.23, 2.23]}, "guest's Bader charge, e": -0.97, "guest's Bader volume, Å³": 17.1, "quanta of the guest's vibrations across the path, meV": [34, 42], "relaxation volume, Å³": 34.6, "strain energy of the fixed cell, eV": 0.56, "atoms around the guest (x y z from it, Å)": "Al 0.00 1.54 1.54; Rh -2.11 -0.49 -0.49; Rh 2.11 -0.49 -0.49; Al 0.00 -2.11 1.19; Al 0.00 1.19 -2.11; Al 0.00 -1.96 -1.96; Rh 1.53 -0.40 2.60; Rh -1.53 -0.40 2.60; Rh 1.53 2.60 -0.40; Rh -1.53 2.60 -0.40; Al -3.07 1.13 1.13; Al 3.07 1.13 1.13"}, "path": {"about": "These hops can be repeated without end, with any steps between forms that differ by under 0.35 Å, which are taken to have no barrier and aren't listed. Energies here are r²SCAN's with the quicker settings, which can be 0.1 eV or more off, over form A, which is the lowest. A form with no energy wasn't fully relaxed in DFT, and its shape may be a learned potential's.", "forms": {"A": {"energy, eV": 0.0, "form": "The guest lies 1.55 Å from the nearest site, which is one of Al.", "guest's nearest atoms' distances, Å": {"Al": [2.19, 2.19], "Rh": [2.28, 2.44, 2.44, 2.66]}}, "B": {"energy, eV": 0.01, "form": "The guest lies 1.55 Å from the nearest site, which is one of Al.", "guest's nearest atoms' distances, Å": {"Al": [2.18, 2.18], "Rh": [2.32, 2.32, 2.6, 2.6]}}}, "hops": [{"from": "B", "to": "B", "in which": "the guest moves 1.52 Å", "top, eV": 0.66}]}, "notes_on_the_results": {"doubts": ["The fixed cell holds 0.54 eV of strain with the lowest interstitial, and in a larger one its energy would probably be lower by half of that or more.", "The fixed cell holds 0.56 eV of strain with the highest saddle, and in a larger one its energy would probably be lower by half of that or more."]}, "run_times": ["a perfect crystal, relaxed in r²SCAN in VASP, 4 runs (1 to 2 atoms): 44 to 87 s each on 32 vCPUs (AMD EPYC, Intel Xeon).", "a perfect crystal, relaxed in PBEsol in VASP, 3 runs (1 to 2 atoms): 27 to 45 s each on 32 vCPUs (AMD EPYC).", "a perfect crystal, relaxed in RPBE in VASP, 3 runs (1 to 2 atoms): 27 to 59 s each on 32 vCPUs (AMD EPYC).", "a perfect crystal, relaxed in r²SCAN+rVV10 in VASP, 3 runs (1 to 2 atoms): 52 to 92 s each on 32 vCPUs (AMD EPYC).", "a reference gas, relaxed in r²SCAN in VASP, with its vibrations, 3 runs (2 atoms): 171 to 225 s each on 16 vCPUs (AMD EPYC).", "a reference gas, relaxed in PBEsol in VASP, with its vibrations, 3 runs (2 atoms): 78 to 195 s each on 16 vCPUs (AMD EPYC).", "a reference gas, relaxed in RPBE in VASP, with its vibrations, 3 runs (2 atoms): 80 to 177 s each on 16 vCPUs (AMD EPYC).", "a reference gas, relaxed in r²SCAN+rVV10 in VASP, with its vibrations, 3 runs (2 atoms): 389 to 766 s each on 16 vCPUs (AMD EPYC).", "single points in r²SCAN and r²SCAN+rVV10 in VASP, with Bader charges by critic2, and r²SCAN's levels on the fine mesh, 3 runs (108 to 109 atoms): 2,044 to 5,892 s each on 32 vCPUs (AMD EPYC, Intel Xeon).", "a PBEsol single point in VASP, on the coarse mesh, 3 runs (108 to 109 atoms): 562 to 939 s each on 16 vCPUs (AMD EPYC, Intel Xeon).", "a RPBE single point in VASP, on the coarse mesh, 3 runs (108 to 109 atoms): 661 to 1,059 s each on 16 vCPUs (AMD EPYC, Intel Xeon).", "a search for forms and paths with the learned potential PET-OMat-S 1.0, which only proposes structures (109 atoms): 541 s on 8 vCPUs (AMD EPYC).", "a search for forms and paths with the learned potential PET-MAD-S 1.6, which only proposes structures (109 atoms): 343 s on 8 vCPUs (Intel Xeon).", "the choice of the next runs, with any further paths from the learned potential PET-OMat-S 1.0, 3 runs: 2 to 3 s each on 4 vCPUs (AMD EPYC, Intel Xeon).", "a r²SCAN single point in VASP, to screen a proposed structure, 5 runs (109 atoms): 509 to 922 s each on 16 vCPUs (AMD EPYC, Intel Xeon).", "a r²SCAN relaxation in VASP, with the guest's force constants, 2 runs (109 atoms): 1,073 to 2,630 s each on 32 vCPUs (AMD EPYC, Intel Xeon).", "a r²SCAN search for a saddle in VASP, with the guest's force constants and a descent to its ends (109 atoms): 2,022 s on 32 vCPUs (Intel Xeon).", "PBEsol single points in VASP, with and without spin, 2 runs (109 atoms): 947 to 1,146 s each on 16 vCPUs (Intel Xeon)."]}